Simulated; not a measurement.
{"formula": "Ba2Ga2O5", "space_group": "Imma", "property": "dielectric response", "method": {"name": "r²SCAN perturbation theory, at 0 K", "program": "dft", "known_error": "In our tests against measurements, in r²SCAN, electronic permittivities of main-group and closed-shell compounds were typically 4% too high (65 crystals)."}, "notes": ["The indices and the reflectance, at normal incidence, hold well below the gap and above the vibrations, and the polarisability is by Clausius and Mossotti's relation. A single permittivity is a mean over directions, and the single index and the reflectance follow from the mean electronic permittivity. The principal indices are listed lowest first, and the birefringence is their spread.", "Tensors have x along a and y in the plane of a and b, and a Born tensor is that of the atom at its site's listed position, with a row for each direction of the field. An element's sites are numbered in the structure's order.", "The listed frequencies are harmonic, at Γ and transverse, with each degenerate set given once, and a negative one is imaginary. Stability away from Γ wasn't calculated.", "The remaining notes are on the crystal's structure and ground state.", "The gap in r²SCAN is typically 20 to 30% too narrow, by our tests."], "caution": "The crystal's structure or ground state is in some doubt; see the notes after the results.", "structure": {"cell": {"a": 5.769, "b": 15.347, "c": 5.87}, "sites": [["Ba", "8h", 0, 0.1176, 0.5007], ["Ga", "4a", 0, 0, 0], ["Ga", "4e", 0, 0.25, 0.0579], ["O", "4c", 0.25, 0.25, 0.25], ["O", "8g", 0.25, 0.0073, 0.25], ["O", "8h", 0, 0.1392, 0.9424]], "relaxed_in": "r²SCAN", "starting_structure": "a guess, made by putting other elements into another crystal's structure, and relaxing or resizing it with learned potentials"}, "values": {"static_permittivity": null, "electronic_permittivity": 4.25, "ionic_permittivity": null, "refractive_index": 2.06, "principal_refractive_indices": [2.047, 2.053, 2.085], "birefringence": 0.038, "reflectance_below_the_gap": 0.12, "electronic_polarisability_Å3_per_formula_unit": 16.1, "static_permittivity_tensor": null, "electronic_permittivity_tensor": [[4.19, 0, 0], [0, 4.35, 0], [0, 0, 4.21]], "born_charges_e": [{"site": "Ba", "mean": 2.68, "tensor": [[2.73, 0, 0], [0, 2.42, -0.06], [0, -0.11, 2.89]]}, {"site": "Ga1", "mean": 3.64, "tensor": [[3.68, 0, 0], [0, 3.52, -0.14], [0, 0.19, 3.73]]}, {"site": "Ga2", "mean": 2.74, "tensor": [[2.63, 0, 0], [0, 3.34, 0], [0, 0, 2.25]]}, {"site": "O1", "mean": -2.25, "tensor": [[-2.66, 0, -0.64], [0, -2.02, 0], [-0.48, 0, -2.06]]}, {"site": "O2", "mean": -2.48, "tensor": [[-2.73, 0, -0.39], [0, -1.91, 0], [-0.37, 0, -2.78]]}, {"site": "O3", "mean": -2.28, "tensor": [[-1.82, 0, 0], [0, -2.93, -0.22], [0, -0.41, -2.07]]}], "infrared_active_frequencies_cm-1": [83, 95, 108, 109, 134, 144, 148, 157, 159, 166, 221, 225, 231, 259, 278, 289, 305, 305, 405, 420, 426, 582, 639, 767, 867], "permittivity_that_each_adds": null, "other_optical_frequencies_cm-1": [-195, 64, 95, 100, 118, 127, 129, 132, 155, 165, 229, 240, 249, 253, 263, 279, 307, 315, 323, 327, 339, 348, 437, 485, 648, 649], "highest_polar_longitudinal_frequency_cm-1": 874}, "ground_state": {"method": "r²SCAN", "program": "dft", "energy_above_hull_meV_per_atom": 100, "magnetic_order": "none"}, "notes_on_the_results": {"notes": ["The static permittivity is too unsure to count as a result. A vibration at Γ is imaginary, at 195i cm⁻¹, so in r²SCAN the crystal would distort, unless zero-point motion or heat holds it. The ions' response holds only at a minimum. Moving the atoms along the vibration at 195i cm⁻¹ would lower the space group to C2/c. As calculated, the static permittivity would be 22.7 along a, 28.7 along b and 19.9 along c, with a mean of 23.8.", "The lowest optical vibration's kinetic energy is 100% O, and the highest one's 96% O.", "By site, the lowest vibration's kinetic energy is 100% O2.", "The structure's symmetry forbids piezoelectricity.", "The remaining notes are on the crystal's structure and ground state.", "Learned potentials relaxed some other structures of this formula and put them higher, and DFT didn't calculate them, so one may still be lower."]}, "run_times": {"this_property": ["r²SCAN DFPT Γ-point phonons, permittivity and Born charges with their ground state (18 atoms, 64 k-points, further k-points of its own for the field's response): 80 s on 16 vCPUs (AMD EPYC)."]}}